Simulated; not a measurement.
{"material": "amorphous Si₇₉Al₂₁ oxynitride with 35% N", "family": "silicate, aluminate and oxynitride glasses", "design": {"Al": 21, "Mg": 0, "Sr": 0, "La": 0, "Y": 0, "Sc": 0, "Ta": 0, "Ti": 0, "nitrogen": 35}, "nominal_atomic_percent": {"Si": 30.24, "Al": 8.04, "O": 40.12, "N": 21.6}, "method": "One small cell of this glass, which a learned potential quenched from the melt. r²SCAN in the DFT code relaxed the atoms without spin, in a cell whose volume the potential had set, and HSE06 was run on the result. A gap lies between a cell's highest filled and lowest empty levels at Γ, so tail and defect states count. The formation energy is from the elements' crystals and O₂ and N₂ molecules, with no correction. The quench is many orders of magnitude faster than any real melt's, and the glass has no hydrogen or pores, so a deposited film may be denser or lighter. This composition may crystallise, unmix or lose nitrogen when it is really melted.", "check_against_measurements": "None of these values has been checked against measurements.", "atoms_in_the_cell": {"Al": 7, "N": 17, "O": 33, "Si": 24}, "shows_crystalline_order": false, "formation_energy_ev_per_atom": -2.247, "r2scan_gap_ev": 3.739, "hse06_gap_ev": 4.716, "relaxation": {"converged": true, "steps": 6, "energy_change_ev": -0.087, "largest_force_left_ev_per_angstrom": 0.038}, "structure_from_the_learned_potential": {"cubic_cell_side_angstrom": 10.029, "positions_angstrom": {"Al": [[5.546, 0.31, 3.36], [4.742, 4.105, 6.346], [9.038, 9.08, 0.345], [0.583, 9.167, 2.426], [5.906, 3.948, 1.581], [0.653, 1.579, 0.57], [5.489, 2.731, 8.931]], "N": [[3.498, 0.058, 6.38], [0.889, 0.699, 3.344], [8.028, 0.498, 9.815], [3.832, 10.014, 2.766], [6.795, 6.709, 8.709], [5.235, 8.846, 8.167], [8.047, 9.13, 7.478], [5.086, 5.314, 4.95], [7.616, 6.444, 3.807], [8.739, 1.891, 7.262], [6.115, 1.301, 7.915], [3.999, 6.405, 8.589], [3.005, 7.206, 6.006], [6.864, 3.906, 3.104], [9.925, 3.97, 6.655], [9.27, 2.188, 1.628], [8.657, 2.258, 4.427]], "O": [[3.866, 2.88, 9.629], [0.139, 5.852, 2.631], [2.181, 4.461, 1.398], [9.192, 7.652, 9.483], [4.177, 7.334, 3.325], [9.299, 6.775, 6.719], [0.833, 8.977, 6.519], [2.595, 8.591, 8.358], [9.064, 8.235, 2.116], [1.36, 5.959, 7.963], [2.988, 1.974, 4.333], [4.009, 8.222, 0.677], [5.924, 1.581, 4.526], [4.426, 3.183, 2.096], [0.83, 3.458, 3.417], [2.268, 1.881, 1.486], [7.306, 4.143, 5.692], [5.506, 5.178, 0.458], [4.248, 2.415, 6.58], [0.541, 9.847, 0.727], [1.525, 1.855, 6.591], [3.138, 4.632, 6.683], [6.508, 7.603, 6.032], [0.791, 2.339, 9.058], [5.608, 4.274, 7.994], [9.033, 5.155, 8.833], [6.419, 8.926, 3.72], [6.698, 2.812, 0.318], [6.908, 1.253, 2.335], [8.765, 8.58, 4.955], [1.923, 8.123, 2.387], [8.005, 6.019, 1.118], [2.46, 5.472, 3.897]], "Si": [[7.79, 1.704, 0.954], [5.462, 5.639, 8.964], [0.346, 2.487, 7.522], [7.282, 7.937, 4.609], [9.922, 5.461, 7.483], [3.709, 6.333, 4.553], [8.574, 3.094, 5.97], [2.846, 6.037, 7.335], [3.224, 3.217, 1.05], [7.092, 2.342, 3.71], [7.767, 0.721, 8.09], [2.45, 8.704, 6.705], [8.728, 6.588, 2.467], [6.68, 5.048, 4.356], [3.954, 8.042, 9.085], [9.91, 2.137, 3.247], [4.907, 0.283, 7.356], [2.546, 1.085, 3.046], [3.496, 8.39, 2.259], [9.326, 8.408, 6.485], [1.421, 4.851, 2.836], [8.253, 6.363, 9.566], [6.68, 8.032, 7.606], [2.974, 1.659, 5.924]]}}, "structure_relaxed_by_dft": {"cubic_cell_side_angstrom": 10.029, "positions_angstrom": {"Al": [[5.545, 0.319, 3.367], [4.73, 4.131, 6.33], [9.065, 9.084, 0.311], [0.584, 9.159, 2.421], [5.904, 3.949, 1.577], [0.662, 1.587, 0.584], [5.455, 2.731, 8.91]], "N": [[3.488, 0.083, 6.425], [0.903, 0.687, 3.339], [8.046, 0.509, 9.809], [3.83, 10.001, 2.778], [6.8, 6.683, 8.695], [5.226, 8.801, 8.162], [8.038, 9.121, 7.484], [5.087, 5.332, 4.947], [7.62, 6.453, 3.808], [8.728, 1.89, 7.256], [6.094, 1.281, 7.921], [3.991, 6.387, 8.586], [3.012, 7.216, 6.012], [6.855, 3.91, 3.105], [9.929, 3.971, 6.649], [9.274, 2.171, 1.642], [8.659, 2.274, 4.426]], "O": [[3.847, 2.895, 9.626], [0.124, 5.814, 2.656], [2.181, 4.465, 1.4], [9.203, 7.65, 9.464], [4.188, 7.337, 3.324], [9.28, 6.772, 6.703], [0.83, 8.969, 6.539], [2.594, 8.582, 8.377], [9.082, 8.217, 2.099], [1.347, 5.984, 7.956], [3.006, 1.969, 4.342], [4.006, 8.213, 0.683], [5.945, 1.575, 4.532], [4.422, 3.207, 2.103], [0.863, 3.436, 3.439], [2.278, 1.896, 1.504], [7.303, 4.149, 5.694], [5.491, 5.172, 0.454], [4.258, 2.451, 6.558], [0.551, 9.848, 0.728], [1.52, 1.866, 6.595], [3.115, 4.64, 6.668], [6.499, 7.626, 6.018], [0.772, 2.338, 9.065], [5.597, 4.273, 7.981], [9.039, 5.15, 8.817], [6.444, 8.938, 3.695], [6.682, 2.804, 0.306], [6.909, 1.275, 2.336], [8.761, 8.609, 4.964], [1.92, 8.106, 2.399], [8.023, 6.012, 1.103], [2.466, 5.478, 3.892]], "Si": [[7.792, 1.711, 0.955], [5.457, 5.627, 8.961], [0.339, 2.495, 7.533], [7.286, 7.954, 4.604], [9.922, 5.469, 7.472], [3.703, 6.344, 4.548], [8.575, 3.109, 5.963], [2.836, 6.037, 7.331], [3.225, 3.231, 1.056], [7.095, 2.345, 3.705], [7.763, 0.71, 8.092], [2.447, 8.695, 6.725], [8.733, 6.572, 2.46], [6.686, 5.058, 4.352], [3.948, 8.016, 9.096], [9.921, 2.134, 3.26], [4.904, 0.239, 7.369], [2.553, 1.085, 3.055], [3.491, 8.379, 2.267], [9.324, 8.401, 6.482], [1.426, 4.837, 2.839], [8.268, 6.361, 9.556], [6.68, 8.012, 7.605], [2.981, 1.697, 5.939]]}}, "run_times": ["a learned potential's quench at 7 K/ps in LAMMPS, 4 melts to a run, 4 runs (397 to 400 atoms): 3,729 to 4,117 s each on 4 vCPUs (Intel Xeon).", "a learned potential's quench of 6 small cells in LAMMPS (81 atoms): 220 s on 4 vCPUs (Intel Xeon).", "r²SCAN relaxation, 6 runs (81 atoms): 16 to 30 s each on 16 vCPUs (AMD EPYC).", "r²SCAN single point, 6 runs (81 atoms): 6 to 14 s each on 16 vCPUs (AMD EPYC, Intel Xeon).", "HSE06 single point, 6 runs (81 atoms): 16 to 32 s each on 16 vCPUs (AMD EPYC, Intel Xeon)."]}